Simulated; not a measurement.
{"material": "R3m BaTiO₃(11-20) on P2₁/c SrNb₂O₆(010)", "family": "junctions of semiconductors and insulators", "design": {"substrate": "SrNb2O6", "film": "BaTiO3 R3m", "fit": 1}, "method": "One abrupt interface between two stoichiometric slabs in vacuum, at 0 K, with the film strained to the substrate. Indices are on the axes of each space group's standard setting. Each crystal was relaxed beforehand in r²SCAN+rVV10 in VASP. The learned potential PET-MAD ranked its faces and endings, and with D3 chose the arrangement, and but for magnetic metals and some other magnets set the film's thinning and inner displacements and each slab's far face, which DFT holds as they are. r²SCAN+rVV10 in our DFT code (PAW, 480 eV, dipole correction) relaxed up to 6 Å on each side of the interface, and the same atoms of each slab alone, for up to three pairs of endings. The values are those of the pair with the highest work of separation less the cost of its two cuts, which is the potential's less what the bare slabs gain in DFT. Band edges are those of the unstrained bulk crystals in HSE06, plus any spin–orbit shift from r²SCAN in VASP, lined up by the atoms' potentials in each slab's middle, and followed to the interface along any field there.", "check_against_measurements": {"summary": "The valence offsets were compared with published measurements on 103 pairs, whatever face was measured, and the conduction offsets on 40, many of them derived from measured gaps. They were 0.91 and 0.93 eV off (root mean square). Half of the valence offsets were within 0.38 eV, but 19 missed by over 1 eV, and the worst by 3.9 eV. Sorted afterwards, those with a face that is said to be made neutral by a partly filled plane, or with a warning of a field, did no better than predicting no change, and those with a gap of over 6 eV were about 1.2 eV off. The work and the dipole are unchecked. About a fifth of the library was added after this comparison: most of its magnets, ordered alloys and semimetals, every crystal of over 24 atoms, and those with Pr, Nd or a noble gas.", "properties": {"valence offset": {"bar": "missed, with a mean error in a change of 0.92 eV, against a bar of 0.35 and 1.76 for predicting no change", "least_change_taken_as_resolved": "0.95 eV"}, "conduction offset": {"bar": "missed, with a mean error in a change of 0.70 eV, against a bar of 0.35 and 1.42 for predicting no change", "least_change_taken_as_resolved": "0.95 eV"}}}, "warnings": ["Only those faces of SrNb₂O₆ that have small cells were tried, so it may have one of lower energy.", "Nothing tests how far the two crystals would react in time, or whether this interface could be grown. Other faces, endings or oxygen contents can give very different values."], "caution": "Some of these results are doubtful; see the notes after them.", "substrate": {"formula": "SrNb2O6", "space_group": "P2_1/c", "lattice_lengths_A": [7.688, 5.586, 11.003], "face": "(010)", "cells_in_the_ending": 1, "outer_planes_before_relaxing": "O₂, O₃ at 0.4 Å, SrNb₂O at 1.0 Å, SrNb₂O at 1.4 Å", "on_the_relaxed_bare_face": "each element's outermost atom lies at a depth of 0.0 Å for O, 1.0 Å for Nb and 1.2 Å for Sr", "hse06_gap_eV": 4.51, "r2scan_rvv10_gap_without_spin_orbit_coupling_eV": 3.51, "spin_orbit_coupling_included": true, "bare_ionisation_energy_eV": 7.73, "bare_electron_affinity_eV": 3.22}, "film": {"formula": "BaTiO3", "space_group": "R3m", "lattice_lengths_A": [5.654, 5.654, 6.944], "face": "(11-20)", "cells_in_the_ending": 1, "outer_planes_before_relaxing": "O, BaTiO at 1.4 Å, O₂ at 2.8 Å (the cut goes through a plane of O₂, and leaves it partly filled, with O)", "on_the_relaxed_bare_face": "each element's outermost atom lies at a depth of 0.0 Å for O, 1.1 Å for Ba and 1.3 Å for Ti", "note": "The lattice lengths are the unstrained crystal's, and the bare levels the strained film's.", "hse06_gap_eV": 3.67, "r2scan_rvv10_gap_without_spin_orbit_coupling_eV": 2.6, "spin_orbit_coupling_included": true, "bare_ionisation_energy_eV": 7.21, "bare_electron_affinity_eV": 3.55}, "fit": "4 cells of BaTiO₃(11-20) on 1 of SrNb₂O₆(010), with [1-10-1] along [100], in 84.6 Å² and 266 atoms; the film is strained by −2.9% and −4.0% in the plane and +2.2% along its normal", "values": {"valence_offset_eV": 0.43, "conduction_offset_eV": -0.42, "work_of_separation_J_per_m2": 2.07, "shortest_distance_across_A": 1.93, "interface_dipole_eV": -0.08, "alignment": "straddling (type I), with the lower conduction edge in BaTiO₃ and the higher valence edge in BaTiO₃"}, "standard_errors": {}, "definitions": {"valence_offset_eV": "The film's valence edge less the substrate's.", "conduction_offset_eV": "The film's conduction edge less the substrate's.", "work_of_separation_J_per_m2": "The energy to part the interface into two relaxed slabs, with the film still strained.", "shortest_distance_across_A": "The shortest distance between an atom of the substrate and one of the film.", "interface_dipole_eV": "How far joining raises the film's levels against the substrate's, from where a common vacuum level puts them."}, "search": ["the learned potential PET-MAD, with D3's dispersion, relaxed 32 placings, and has a work of separation of 2.14 J/m² for this one", "SrNb₂O₆ ends, before relaxing and in one cell of its face, in O₂, O₃ at 0.4 Å, SrNb₂O at 1.0 Å, SrNb₂O at 1.4 Å", "BaTiO₃ ends, before relaxing and in one cell of its face, in O, BaTiO at 1.4 Å, O₂ at 2.8 Å (the cut goes through a plane of O₂, and leaves it partly filled, with O)"], "other_endings": [], "bonding": "shortest distance across 1.93 Å (Ti–O, the film's atom first); contacts within 1.17 times their covalent radii and 0.7 Å of both atoms' shortest: Ti–O 4.7 per nm² at 1.93–2.33 Å, O–Nb 4.7 per nm² at 1.98–2.35 Å, Ba–O 8.3 per nm² at 2.53–3.02 Å, O–Sr 5.9 per nm² at 2.62–2.63 Å", "structure": {"cell_A": [[7.688, 0.0, 0.0], [0.068, 11.002, 0.0], [0.0, 0.0, 53.76]], "symbols": "O O O O O Sr Nb O Nb Nb O Nb Sr O O O O O O O O O O Sr Nb O Nb Nb O Nb Sr O O O O O O O O O O Sr Nb O Nb Nb O Nb Sr O O O O O O O O O O Sr Nb O Nb Nb O Nb Sr O O O O O O O O O O Sr Nb O Nb Nb O Nb Sr O O O O O O O O O O Sr Nb O Nb Nb O Nb Sr O O O O O O O O O O Sr Nb O Nb Nb O Nb Sr O O O O O O Ba Ti O O O Ba Ti O O O Ba Ti O O O Ba Ti O O O Ba Ti O O O Ba Ti O O O Ba Ti O O O Ba Ti O O O Ba Ti O O O Ba Ti O O O Ba Ti O O O Ba Ti O O O Ba Ti O O O Ba Ti O O O Ba Ti O O O Ba Ti O O O Ba Ti O O O Ba Ti O O O Ba Ti O O O Ba Ti O O O Ba Ti O O O Ba Ti O O O Ba Ti O O O Ba Ti O O O Ba Ti O O O Ba Ti O O O Ba Ti O O O Ba Ti O O", "substrate_atoms": 126, "positions_from_the_learned_potential_A": [[3.73, 0.2, 7.19], [0.1, 0.2, 7.19], [5.83, 9.2, 7.53], [3.61, 3.3, 7.62], [0.25, 3.3, 7.63], [5.8, 6.05, 8.41], [4.01, 9.54, 8.18], [5.77, 1.58, 8.51], [7.74, 9.54, 8.19], [0.03, 1.71, 8.4], [1.99, 9.26, 8.07], [3.83, 1.71, 8.4], [1.95, 4.87, 8.65], [7.53, 7.68, 8.98], [4.09, 7.69, 8.98], [1.93, 1.41, 8.99], [7.54, 10.48, 9.71], [4.18, 10.47, 9.71], [4.13, 5.15, 9.87], [7.46, 5.14, 9.88], [1.95, 6.83, 10.37], [4.1, 2.29, 10.4], [7.47, 2.27, 10.41], [2.0, 10.73, 10.97], [3.75, 7.1, 10.9], [1.95, 3.94, 10.99], [7.73, 7.11, 10.92], [0.08, 3.9, 11.3], [5.8, 7.09, 11.09], [4.01, 3.91, 11.32], [5.78, 0.52, 11.29], [0.44, 8.68, 11.89], [3.5, 8.67, 11.9], [5.8, 4.04, 11.91], [0.26, 5.81, 12.34], [3.66, 5.8, 12.34], [3.59, 0.29, 12.7], [0.27, 0.29, 12.7], [5.84, 9.58, 13.13], [3.47, 3.17, 13.14], [0.4, 3.18, 13.17], [5.8, 5.93, 13.73], [4.08, 9.43, 13.73], [5.76, 1.62, 13.74], [0.15, 9.42, 13.77], [7.61, 1.59, 14.08], [1.99, 9.39, 14.11], [3.68, 1.57, 14.12], [1.95, 5.08, 14.12], [7.36, 7.82, 14.68], [4.29, 7.83, 14.71], [1.91, 1.42, 14.72], [7.49, 10.72, 15.15], [4.17, 10.72, 15.15], [4.14, 5.22, 15.49], [7.46, 5.21, 15.5], [1.95, 6.92, 15.92], [4.26, 2.33, 15.93], [7.33, 2.32, 15.96], [1.99, 10.58, 16.52], [3.71, 7.07, 16.53], [1.96, 3.88, 16.53], [7.64, 7.09, 16.57], [0.11, 3.91, 16.87], [5.8, 7.12, 16.9], [4.04, 3.93, 16.91], [5.77, 0.42, 16.92], [0.43, 8.68, 17.47], [3.5, 8.67, 17.5], [5.81, 4.08, 17.51], [0.3, 5.79, 17.94], [3.62, 5.79, 17.95], [3.59, 0.29, 18.28], [0.27, 0.29, 18.29], [5.84, 9.58, 18.72], [3.47, 3.17, 18.73], [0.4, 3.18, 18.76], [5.8, 5.93, 19.31], [4.08, 9.43, 19.32], [5.76, 1.62, 19.33], [0.15, 9.42, 19.36], [7.61, 1.59, 19.66], [1.99, 9.39, 19.7], [3.68, 1.57, 19.7], [1.95, 5.08, 19.71], [7.36, 7.82, 20.27], [4.29, 7.83, 20.3], [1.91, 1.42, 20.31], [7.49, 10.72, 20.73], [4.17, 10.72, 20.74], [4.14, 5.25, 21.06], [7.44, 5.25, 21.07], [1.95, 6.95, 21.52], [4.28, 2.32, 21.51], [7.32, 2.31, 21.55], [1.98, 10.46, 22.13], [3.73, 7.04, 22.08], [1.96, 3.92, 22.0], [7.62, 7.06, 22.13], [0.17, 3.91, 22.43], [5.8, 7.14, 22.5], [4.08, 3.93, 22.49], [5.76, 0.36, 22.47], [0.42, 8.53, 23.24], [3.51, 8.52, 23.24], [5.81, 4.14, 23.09], [0.29, 5.77, 23.53], [3.64, 5.78, 23.53], [3.68, 0.04, 23.88], [0.14, 0.05, 23.89], [5.82, 9.25, 24.65], [3.43, 3.14, 24.16], [0.36, 3.14, 24.22], [5.8, 6.06, 24.95], [3.93, 9.37, 25.05], [5.74, 1.54, 24.79], [0.06, 9.37, 25.05], [7.62, 1.59, 25.13], [1.98, 9.18, 25.27], [3.68, 1.58, 25.13], [1.95, 6.37, 25.24], [7.58, 7.9, 26.3], [4.05, 7.9, 26.3], [1.88, 1.31, 25.43], [7.57, 2.31, 26.88], [3.95, 2.31, 26.87], [7.75, 10.56, 46.57], [5.82, 9.2, 45.51], [7.69, 0.74, 45.29], [5.76, 1.12, 45.42], [7.75, 10.61, 43.89], [7.7, 2.42, 43.93], [5.77, 0.93, 42.44], [7.71, 3.6, 42.49], [5.82, 9.24, 42.48], [7.7, 2.36, 41.05], [7.75, 10.61, 41.02], [5.82, 9.19, 39.59], [0.02, 0.9, 39.59], [5.76, 0.99, 39.59], [7.75, 10.61, 38.16], [7.7, 2.36, 38.13], [5.77, 0.94, 36.7], [0.03, 3.66, 36.7], [5.81, 9.24, 36.7], [7.7, 2.36, 35.27], [7.75, 10.61, 35.24], [5.82, 9.19, 33.81], [0.02, 0.9, 33.81], [5.76, 0.99, 33.81], [7.74, 10.62, 32.42], [7.69, 2.38, 32.35], [5.77, 0.92, 31.0], [7.71, 3.68, 30.95], [5.82, 9.23, 30.95], [0.02, 2.33, 29.56], [0.07, 10.55, 29.52], [5.83, 9.2, 28.05], [0.04, 0.94, 28.24], [5.75, 0.9, 28.29], [7.61, 10.7, 26.51], [7.72, 5.05, 46.57], [5.79, 3.69, 45.51], [7.72, 6.24, 45.29], [5.8, 6.62, 45.42], [7.71, 5.11, 43.89], [7.73, 7.92, 43.93], [5.8, 6.43, 42.44], [7.74, 9.1, 42.49], [5.78, 3.74, 42.48], [7.73, 7.86, 41.05], [7.71, 5.11, 41.02], [5.79, 3.69, 39.59], [0.05, 6.41, 39.59], [5.79, 6.49, 39.59], [7.71, 5.11, 38.16], [7.73, 7.86, 38.13], [5.8, 6.44, 36.7], [0.07, 9.16, 36.7], [5.77, 3.74, 36.7], [7.73, 7.86, 35.27], [7.71, 5.11, 35.24], [5.79, 3.69, 33.81], [0.05, 6.41, 33.81], [5.79, 6.49, 33.81], [7.71, 5.11, 32.37], [7.72, 7.83, 32.36], [5.8, 6.44, 30.89], [7.74, 9.11, 30.92], [5.78, 3.75, 30.88], [0.07, 7.9, 29.5], [0.07, 5.1, 29.41], [5.78, 3.7, 28.01], [7.7, 6.35, 27.97], [5.8, 6.54, 28.08], [7.68, 5.22, 26.6], [3.9, 10.56, 46.57], [1.98, 9.2, 45.51], [3.84, 0.74, 45.29], [1.92, 1.12, 45.42], [3.9, 10.61, 43.89], [3.85, 2.42, 43.93], [1.92, 0.93, 42.44], [3.87, 3.6, 42.49], [1.97, 9.24, 42.48], [3.85, 2.36, 41.05], [3.9, 10.61, 41.02], [1.98, 9.19, 39.59], [3.86, 0.9, 39.59], [1.91, 0.99, 39.59], [3.9, 10.61, 38.16], [3.85, 2.36, 38.13], [1.93, 0.94, 36.7], [3.88, 3.66, 36.7], [1.96, 9.24, 36.7], [3.85, 2.36, 35.27], [3.9, 10.61, 35.24], [1.98, 9.19, 33.81], [3.86, 0.9, 33.81], [1.91, 0.99, 33.81], [3.91, 10.63, 32.42], [3.86, 2.38, 32.35], [1.93, 0.93, 30.99], [3.85, 3.67, 30.95], [1.97, 9.23, 30.99], [3.83, 2.33, 29.56], [3.87, 10.55, 29.52], [1.98, 9.24, 28.02], [3.91, 0.94, 28.24], [1.91, 0.93, 28.19], [4.01, 10.69, 26.51], [3.87, 5.05, 46.57], [1.94, 3.69, 45.51], [3.88, 6.24, 45.29], [1.95, 6.62, 45.42], [3.87, 5.11, 43.89], [3.89, 7.92, 43.93], [1.96, 6.43, 42.44], [3.9, 9.1, 42.49], [1.94, 3.74, 42.48], [3.89, 7.86, 41.05], [3.87, 5.11, 41.02], [1.94, 3.69, 39.59], [3.89, 6.41, 39.59], [1.95, 6.49, 39.59], [3.87, 5.11, 38.16], [3.89, 7.86, 38.13], [1.96, 6.44, 36.7], [3.91, 9.16, 36.7], [1.93, 3.74, 36.7], [3.89, 7.86, 35.27], [3.87, 5.11, 35.24], [1.94, 3.69, 33.81], [3.89, 6.41, 33.81], [1.95, 6.49, 33.81], [3.87, 5.11, 32.37], [3.89, 7.83, 32.36], [1.96, 6.44, 30.88], [3.89, 9.11, 30.92], [1.94, 3.74, 30.93], [3.86, 7.9, 29.5], [3.82, 5.11, 29.41], [1.94, 3.65, 27.84], [3.89, 6.35, 27.97], [1.96, 6.6, 27.88], [3.91, 5.22, 26.6]], "relaxed_positions_A": [[3.73, 0.2, 7.19], [0.1, 0.2, 7.19], [5.83, 9.2, 7.53], [3.61, 3.3, 7.62], [0.25, 3.3, 7.63], [5.8, 6.05, 8.41], [4.01, 9.54, 8.18], [5.77, 1.58, 8.51], [7.74, 9.54, 8.19], [0.03, 1.71, 8.4], [1.99, 9.26, 8.07], [3.83, 1.71, 8.4], [1.95, 4.87, 8.65], [7.53, 7.68, 8.98], [4.09, 7.69, 8.98], [1.93, 1.41, 8.99], [7.54, 10.48, 9.71], [4.18, 10.47, 9.71], [4.13, 5.15, 9.87], [7.46, 5.14, 9.88], [1.95, 6.83, 10.37], [4.1, 2.29, 10.4], [7.47, 2.27, 10.41], [2.0, 10.73, 10.97], [3.75, 7.1, 10.9], [1.95, 3.94, 10.99], [7.73, 7.11, 10.92], [0.08, 3.9, 11.3], [5.8, 7.09, 11.09], [4.01, 3.91, 11.32], [5.78, 0.52, 11.29], [0.44, 8.68, 11.89], [3.5, 8.67, 11.9], [5.8, 4.04, 11.91], [0.26, 5.81, 12.34], [3.66, 5.8, 12.34], [3.59, 0.29, 12.7], [0.27, 0.29, 12.7], [5.84, 9.58, 13.13], [3.47, 3.17, 13.14], [0.4, 3.18, 13.17], [5.8, 5.93, 13.73], [4.08, 9.43, 13.73], [5.76, 1.62, 13.74], [0.15, 9.42, 13.77], [7.61, 1.59, 14.08], [1.99, 9.39, 14.11], [3.68, 1.57, 14.12], [1.95, 5.08, 14.12], [7.36, 7.82, 14.68], [4.29, 7.83, 14.71], [1.91, 1.42, 14.72], [7.49, 10.72, 15.15], [4.17, 10.72, 15.15], [4.14, 5.22, 15.49], [7.46, 5.21, 15.5], [1.95, 6.92, 15.92], [4.26, 2.33, 15.93], [7.33, 2.32, 15.96], [1.99, 10.58, 16.52], [3.71, 7.07, 16.53], [1.96, 3.88, 16.53], [7.64, 7.09, 16.57], [0.11, 3.91, 16.87], [5.8, 7.12, 16.9], [4.04, 3.93, 16.91], [5.77, 0.42, 16.92], [0.43, 8.68, 17.47], [3.5, 8.67, 17.5], [5.81, 4.08, 17.51], [0.3, 5.79, 17.94], [3.62, 5.79, 17.95], [3.59, 0.29, 18.28], [0.27, 0.29, 18.29], [5.84, 9.58, 18.72], [3.47, 3.17, 18.73], [0.4, 3.18, 18.76], [5.8, 5.93, 19.31], [4.08, 9.43, 19.32], [5.76, 1.62, 19.33], [0.15, 9.42, 19.36], [7.61, 1.59, 19.66], [1.99, 9.39, 19.7], [3.68, 1.57, 19.7], [1.95, 5.08, 19.71], [7.36, 7.82, 20.27], [4.29, 7.83, 20.3], [1.91, 1.42, 20.31], [7.49, 10.72, 20.73], [4.17, 10.72, 20.74], [4.14, 5.25, 21.06], [7.45, 5.25, 21.07], [1.95, 6.96, 21.53], [4.29, 2.32, 21.51], [7.31, 2.32, 21.55], [1.98, 10.49, 22.14], [3.74, 7.03, 22.09], [1.96, 3.9, 22.0], [7.63, 7.05, 22.13], [0.16, 3.91, 22.44], [5.79, 7.13, 22.5], [4.08, 3.93, 22.5], [5.76, 0.36, 22.48], [0.42, 8.54, 23.23], [3.52, 8.53, 23.23], [5.81, 4.14, 23.09], [0.29, 5.77, 23.53], [3.64, 5.77, 23.53], [3.67, 0.06, 23.89], [0.15, 0.07, 23.9], [5.82, 9.28, 24.63], [3.44, 3.15, 24.18], [0.36, 3.15, 24.23], [5.8, 6.03, 24.99], [3.93, 9.37, 25.05], [5.74, 1.58, 24.78], [0.06, 9.37, 25.05], [7.62, 1.59, 25.14], [1.98, 9.18, 25.28], [3.68, 1.58, 25.14], [1.96, 6.33, 25.27], [7.56, 7.9, 26.29], [4.07, 7.9, 26.28], [1.88, 1.35, 25.46], [7.56, 2.31, 26.9], [3.97, 2.31, 26.89], [7.75, 10.54, 46.59], [5.82, 9.18, 45.53], [7.69, 0.73, 45.31], [5.77, 1.11, 45.44], [7.75, 10.6, 43.91], [7.7, 2.4, 43.95], [5.77, 0.92, 42.46], [7.71, 3.59, 42.51], [5.82, 9.23, 42.5], [7.7, 2.35, 41.07], [7.75, 10.6, 41.04], [5.82, 9.18, 39.61], [0.02, 0.89, 39.61], [5.76, 0.98, 39.61], [7.75, 10.6, 38.18], [7.7, 2.35, 38.15], [5.77, 0.93, 36.72], [0.04, 3.64, 36.72], [5.81, 9.23, 36.72], [7.7, 2.35, 35.29], [7.75, 10.6, 35.26], [5.82, 9.18, 33.83], [0.02, 0.89, 33.83], [5.76, 0.98, 33.83], [7.75, 10.61, 32.44], [7.69, 2.37, 32.37], [5.77, 0.92, 31.02], [7.72, 3.67, 30.98], [5.82, 9.2, 30.97], [0.02, 2.31, 29.58], [0.08, 10.54, 29.54], [5.83, 9.19, 28.05], [0.02, 0.93, 28.25], [5.76, 0.89, 28.31], [7.61, 10.7, 26.51], [7.72, 5.04, 46.59], [5.79, 3.68, 45.53], [7.72, 6.23, 45.31], [5.8, 6.61, 45.44], [7.72, 5.09, 43.91], [7.73, 7.91, 43.95], [5.8, 6.42, 42.46], [7.75, 9.09, 42.51], [5.78, 3.73, 42.5], [7.73, 7.85, 41.07], [7.71, 5.1, 41.04], [5.79, 3.68, 39.61], [0.05, 6.4, 39.61], [5.79, 6.48, 39.61], [7.71, 5.1, 38.18], [7.73, 7.85, 38.15], [5.81, 6.43, 36.72], [0.07, 9.15, 36.72], [5.78, 3.73, 36.72], [7.73, 7.85, 35.29], [7.71, 5.1, 35.26], [5.79, 3.68, 33.83], [0.05, 6.4, 33.83], [5.79, 6.48, 33.83], [7.71, 5.09, 32.39], [7.72, 7.82, 32.38], [5.8, 6.44, 30.92], [7.75, 9.11, 30.93], [5.78, 3.74, 30.9], [0.07, 7.89, 29.51], [0.08, 5.1, 29.43], [5.78, 3.7, 28.04], [7.71, 6.34, 28.0], [5.8, 6.53, 28.09], [7.69, 5.21, 26.62], [3.91, 10.54, 46.59], [1.98, 9.18, 45.53], [3.84, 0.73, 45.31], [1.92, 1.11, 45.44], [3.91, 10.6, 43.91], [3.85, 2.4, 43.95], [1.93, 0.92, 42.46], [3.87, 3.59, 42.51], [1.97, 9.23, 42.5], [3.85, 2.35, 41.07], [3.9, 10.6, 41.04], [1.98, 9.18, 39.61], [3.86, 0.89, 39.61], [1.91, 0.98, 39.61], [3.9, 10.6, 38.18], [3.85, 2.35, 38.15], [1.93, 0.93, 36.72], [3.88, 3.64, 36.72], [1.97, 9.23, 36.72], [3.85, 2.35, 35.29], [3.9, 10.6, 35.26], [1.98, 9.18, 33.83], [3.86, 0.89, 33.83], [1.91, 0.98, 33.83], [3.91, 10.61, 32.44], [3.86, 2.37, 32.37], [1.93, 0.92, 31.01], [3.85, 3.67, 30.98], [1.97, 9.21, 31.01], [3.83, 2.32, 29.57], [3.88, 10.54, 29.54], [1.98, 9.23, 28.02], [3.89, 0.94, 28.24], [1.91, 0.92, 28.2], [4.02, 10.69, 26.51], [3.87, 5.04, 46.59], [1.95, 3.68, 45.53], [3.88, 6.23, 45.31], [1.95, 6.61, 45.44], [3.87, 5.09, 43.91], [3.89, 7.91, 43.95], [1.96, 6.42, 42.46], [3.9, 9.09, 42.51], [1.94, 3.73, 42.5], [3.89, 7.85, 41.07], [3.87, 5.1, 41.04], [1.94, 3.68, 39.61], [3.9, 6.4, 39.61], [1.95, 6.48, 39.61], [3.87, 5.1, 38.18], [3.89, 7.85, 38.15], [1.96, 6.43, 36.72], [3.91, 9.15, 36.72], [1.93, 3.73, 36.72], [3.89, 7.85, 35.29], [3.87, 5.1, 35.26], [1.94, 3.68, 33.83], [3.9, 6.4, 33.83], [1.95, 6.48, 33.83], [3.87, 5.09, 32.39], [3.89, 7.82, 32.38], [1.96, 6.44, 30.91], [3.89, 9.11, 30.93], [1.94, 3.72, 30.95], [3.87, 7.89, 29.5], [3.82, 5.1, 29.43], [1.93, 3.64, 27.86], [3.89, 6.34, 28.0], [1.96, 6.59, 27.89], [3.91, 5.21, 26.62]], "largest_force_eV_per_A": 0.019}, "notes_on_the_results": {"warnings": ["The slab of BaTiO₃ carries a field, by which its levels are put 0.15 eV lower at the interface than in its middle. The values are less sure for that.", "In the slab of BaTiO₃, the elements' potentials have shifted from the bulk's by amounts that differ by 0.27 eV, and their mean places its edges.", "BaTiO₃'s bare levels, and so the dipole, are those of its partly filled plane, and may be far from a real surface's. So may the line-up, where the crystals hardly bond.", "The joined cell has rearranged, moving an atom of O in SrNb₂O₆ by 2.7 Å, and another search could end elsewhere.", "The crystals have begun to react or mix, and the values include that. These atoms have lost at least half of their shortest bonds to their own crystal, and are bonded to the other: 2 O of SrNb₂O₆ (from Nb to Ti)."]}, "run_times": ["structure search with the learned potential PET-MAD and D3 (266 atoms): 1,212 s on 16 vCPUs (AMD EPYC).", "r²SCAN+rVV10 potentials and edges of a bulk crystal in our DFT code, 2 runs (5 to 36 atoms): 8 to 17 s each on 16 vCPUs (AMD EPYC, Intel Xeon).", "HSE06 band edges of a bulk crystal in our DFT code (36 atoms): 12 s on 60 vCPUs (AMD EPYC).", "HSE06 band edges of a bulk crystal in our DFT code (5 atoms): 6 s on 16 vCPUs (AMD EPYC).", "r²SCAN+rVV10 relaxation of a slab in our DFT code, 3 runs (126 to 266 atoms): 96 to 757 s each on 16 vCPUs (AMD EPYC, Intel Xeon).", "r²SCAN+rVV10 single point of a slab in our DFT code, 3 runs (126 to 266 atoms): 80 to 324 s each on 16 vCPUs (AMD EPYC, Intel Xeon)."]}